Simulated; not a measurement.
{"formula": "La3SnO3", "space_group": "C2/m", "property": "phonon spectrum", "method": {"name": "harmonic phonons by finite displacements in r²SCAN", "program": "Our DFT code for the forces and phonopy 4.13 for the interpolation, with our own scripts for the force constants and sums", "known_error": "In our tests of r²SCAN, 11 of 136 crystals with a measured structure had an imaginary mode, and in 7 crystals whose lowest mode was at 20i to 73i cm⁻¹, VASP's lay within 9 cm⁻¹ of it."}, "notes": ["Those differ slightly, which adds to the error of any difference between the runs, and can by itself fail a check.", "The force constants are from frozen waves at 6 distinct wavevectors, on a superlattice that is at least 8 Å across. The softest waves were calculated again with more k-points.", "The electrons are smeared by 0.15 eV, which weakens any anomaly that comes from the Fermi surface.", "The zone's boundary is listed only where a wave doubles the cell.", "The k-points can move a metal's low modes far: in our tests a denser mesh raised one by half in one metal, and made a large imaginary one real in another.", "The spectrum is that of this magnetic state, and weak moments that the real metal lacks could hide an instability.", "The dispersion's lines are in the reciprocal axes of the conventional cell, and run from Γ up to the wave that doubles the primitive cell. A point with * is interpolated, which is least sure for the lowest branches, and can make a real mode imaginary. On a superlattice under 10 Å across, a low mode with * can be off by half or more, as one was in our test of HfVGe.", "A negative frequency is an imaginary one.", "Wavevectors q are in the reciprocal axes of the conventional cell.", "The values leave out spin–orbit coupling.", "The remaining notes are on the crystal's structure and ground state.", "Without a U, r²SCAN can turn an insulating oxide or halide with moments into a metal."], "caution": "Some of these results are doubtful; see the notes after them.", "values": {"has_imaginary_modes": true, "most_imaginary_frequency_cm-1": -26, "most_imaginary_at": "q = (1, 0, 0)", "highest_frequency_cm-1": 471, "optical_frequencies_at_gamma_cm-1": [55, 66, 68, 72, 76, 83, 85, 96, 96, 99, 100, 102, 103, 111, 116, 120, 126, 130, 141, 142, 177, 198, 210, 235, 258, 297, 307, 308, 310, 314, 315, 320, 332, 366, 378, 389, 395, 437, 460], "frequencies_at_zone_boundary_cm-1": {"q = (1, 0, 0)": [-26, 50, 54, 55, 62, 67, 75, 76, 76, 83, 89, 95, 97, 102, 103, 105, 108, 109, 119, 120, 128, 134, 148, 179, 192, 213, 227, 265, 298, 309, 309, 310, 316, 316, 332, 343, 361, 379, 392, 398, 439, 457], "q = (0, 0, 1/2)": [32, 35, 36, 37, 54, 59, 68, 79, 83, 83, 85, 94, 96, 96, 104, 105, 106, 117, 121, 129, 136, 137, 143, 174, 197, 223, 227, 257, 298, 307, 310, 311, 314, 316, 332, 345, 364, 368, 378, 391, 446, 454], "q = (1, 0, 1/2)": [42, 48, 55, 59, 61, 69, 74, 77, 81, 82, 84, 89, 90, 94, 102, 106, 111, 118, 120, 121, 131, 134, 157, 177, 202, 209, 224, 266, 298, 309, 310, 311, 312, 316, 326, 332, 378, 378, 396, 406, 431, 464], "q = (1/2, 1/2, 1/2)": [42, 55, 66, 69, 71, 81, 82, 92, 97, 99, 104, 105, 107, 111, 116, 117, 122, 124, 155, 168, 173, 185, 193, 195, 197, 199, 205, 206, 289, 290, 295, 300, 308, 310, 323, 323, 404, 407, 422, 423, 461, 471], "q = (1/2, 1/2, 0)": [48, 52, 65, 70, 71, 81, 83, 94, 94, 100, 104, 104, 111, 111, 114, 114, 120, 124, 154, 172, 175, 182, 190, 192, 199, 203, 203, 207, 288, 290, 296, 297, 308, 312, 322, 322, 405, 407, 420, 426, 464, 468]}, "dispersion_cm-1": {"(ζ, 0, 0)": {"ζ = 0": [0, 0, 0, 55, 66, 68, 72, 76, 83, 85, 96, 96, 99, 100, 102, 103, 111, 116, 120, 126, 130, 141, 142, 177, 198, 210, 235, 258, 297, 307, 308, 310, 314, 315, 320, 332, 366, 378, 389, 395, 437, 460], "ζ = 1/2*": [-6, 32, 48, 55, 57, 63, 77, 79, 81, 84, 87, 91, 93, 98, 101, 107, 110, 114, 118, 124, 129, 139, 150, 175, 197, 214, 232, 261, 296, 308, 308, 311, 315, 316, 326, 333, 373, 379, 381, 399, 439, 459], "ζ = 1": [-26, 50, 54, 55, 62, 67, 75, 76, 76, 83, 89, 95, 97, 102, 103, 105, 108, 109, 119, 120, 128, 134, 148, 179, 192, 213, 227, 265, 298, 309, 309, 310, 316, 316, 332, 343, 361, 379, 392, 398, 439, 457]}, "(0, ζ, 0)": {"ζ = 0": [0, 0, 0, 55, 66, 68, 72, 76, 83, 85, 96, 96, 99, 100, 102, 103, 111, 116, 120, 126, 130, 141, 142, 177, 198, 210, 235, 258, 297, 307, 308, 310, 314, 315, 320, 332, 366, 378, 389, 395, 437, 460], "ζ = 1/2*": [44, 60, 62, 69, 70, 81, 82, 90, 97, 100, 104, 106, 110, 111, 112, 116, 122, 123, 154, 168, 178, 182, 189, 196, 196, 202, 205, 207, 288, 289, 297, 298, 305, 314, 323, 323, 405, 407, 420, 427, 465, 467], "ζ = 1": [-26, 50, 54, 55, 62, 67, 75, 76, 76, 83, 89, 95, 97, 102, 103, 105, 108, 109, 119, 120, 128, 134, 148, 179, 192, 213, 227, 265, 298, 309, 309, 310, 316, 316, 332, 343, 361, 379, 392, 398, 439, 457]}, "(0, 0, ζ)": {"ζ = 0": [0, 0, 0, 55, 66, 68, 72, 76, 83, 85, 96, 96, 99, 100, 102, 103, 111, 116, 120, 126, 130, 141, 142, 177, 198, 210, 235, 258, 297, 307, 308, 310, 314, 315, 320, 332, 366, 378, 389, 395, 437, 460], "ζ = 1/4*": [18, 19, 32, 49, 53, 67, 72, 78, 83, 85, 90, 94, 96, 98, 103, 105, 108, 116, 119, 128, 133, 140, 143, 175, 197, 216, 232, 257, 296, 308, 308, 311, 315, 316, 327, 332, 367, 378, 381, 393, 441, 458], "ζ = 1/2": [32, 35, 36, 37, 54, 59, 68, 79, 83, 83, 85, 94, 96, 96, 104, 105, 106, 117, 121, 129, 136, 137, 143, 174, 197, 223, 227, 257, 298, 307, 310, 311, 314, 316, 332, 345, 364, 368, 378, 391, 446, 454]}}, "density_of_states": {"bin_width_cm-1": 25, "percent_of_modes": [1, 3, 10, 13, 15, 6, 5, 7, 5, 1, 1, 5, 10, 4, 2, 4, 4, 2, 3], "percent_imaginary": 0.1}, "mean_frequency_cm-1": null, "zero_point_energy_meV_per_atom": null, "vibrational_entropy_J_per_K_mol_atoms": null, "isochoric_heat_capacity_J_per_K_mol_atoms": null}, "structure": {"cell": {"a": 14.473, "b": 4.007, "c": 12.635, "beta": 120.36}, "sites": [["La", "4i", 0.1264, 0, 0.3985], ["La", "4i", 0.1228, 0, 0.9389], ["La", "4i", 0.3444, 0, 0.2962], ["Sn", "4i", 0.3874, 0, 0.8309], ["O", "4i", 0.0628, 0, 0.6925], ["O", "4i", 0.3084, 0, 0.0939], ["O", "4i", 0.3336, 0, 0.4858]], "relaxed_in": "r²SCAN", "starting_structure": "a guess, made by putting other elements into another crystal's structure, and relaxing or resizing it with learned potentials"}, "ground_state": {"method": "r²SCAN", "program": "our DFT code", "energy_above_hull_meV_per_atom": 0, "magnetic_order": "ferromagnetic", "kind_of_order_is_decided_in_this_method": false}, "notes_on_the_results": {"notes": ["There are imaginary modes at 1 of the 6 wavevectors that were calculated. The lowest calculated mode is 26i cm⁻¹ at the zone-boundary point q = (1, 0, 0). It has 48% of its kinetic energy on La and 47% on Sn. Sn moves furthest. So in r²SCAN the crystal would distort at 0 K, but that functional can invent such a mode in a magnetic metal. In our test it gave a stable ferromagnet (hcp Co) a mode of about 250i cm⁻¹ in two codes, where PBEsol has a real one at 266 cm⁻¹.", "The sums over the modes don't count as values, since they need every mode to be real. With every imaginary mode, which is 0.1% of all, taken as a real one of the same size, the sums over the zone give a mean frequency of 199 cm⁻¹, a zero-point energy of 37.0 meV per atom, and at 298 K an entropy of 32.7 and a heat capacity of 22.6 J/(K·mol of atoms). The lowest gap in the spectrum runs from 266 to 285 cm⁻¹.", "It's calculated as a metal, without LO–TO splitting, so if the real crystal has a gap, the top of each band of modes may be too low.", "The forces are those of its calculated ferromagnetic order at 0 K.", "The remaining notes are on the crystal's structure and ground state.", "The magnetic order is undecided, since a rougher run with opposed spins, which are slight within the atomic spheres, ended near or below parallel spins and wasn't followed up. DFT often gives a metal weak moments that the real one lacks, so this one's may not be real."]}, "run_times": {"this_property": ["Our DFT code, r²SCAN single point, 119 runs (spin-polarised): from 39 s (14 atoms, 160 k-points) to 5.9 min (28 atoms, 80 k-points) on 16 vCPUs (AMD EPYC), summing to 5.5 h.", "Our DFT code, r²SCAN single point, 15 runs (28 atoms, 216 k-points, spin-polarised): 17 to 24 min each on 16 vCPUs (AMD EPYC), summing to 4.7 h.", "phonopy, phonon spectrum and thermal properties from given force constants (14 atoms): 3 s on 4 vCPUs (AMD EPYC).", "phonopy, phonon density of states from given force constants (14 atoms): 2 s on 4 vCPUs (AMD EPYC).", "phonopy, phonon dispersion from given force constants (14 atoms): 2 s on 4 vCPUs (AMD EPYC).", "Together these used 164 vCPU-hours."]}}